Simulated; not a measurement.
{"formula": "La5InS4", "space_group": "I4/m", "property": "plasma frequency and Fermi velocity", "method": {"name": "r²SCAN+rVV10", "program": "The DFT code and BoltzTraP2 26.3.1", "known_error": "In our tests on 28 metals, its plasma frequencies missed the measured ones by 13% in the median and were mostly too high, most of all in the magnets Fe and FeSn, at 1.7 and 2.6 times the measured."}, "notes": ["BoltzTraP2 interpolated the bands from 112 irreducible k-points. The sums over the Fermi surface are at 300 K, without spin–orbit coupling. The plasma frequency is Drude's, unscreened. All electrons are taken to have one mean free path λ, which isn't calculated. Correlations that make electrons heavier are left out."], "values": {"plasma_frequency_eV": 2.96, "rms_fermi_velocity_1e5_m_per_s": 4.85, "resistivity_times_mean_free_path_1e-16_ohm_m2": 28.3, "lowest_plasma_frequency_eV": 2.68, "highest_plasma_frequency_eV": 3.45, "resistivity_times_mean_free_path_along_best_axis_1e-16_ohm_m2": 21.4, "resistivity_times_mean_free_path_along_worst_axis_1e-16_ohm_m2": 33.8}, "structure": {"cell": {"a": 9.518, "c": 6.005}, "sites": [["La", "2a", 0, 0, 0], ["La", "8h", 0.1881, 0.3945, 0], ["In", "2b", 0, 0, 0.5], ["S", "8h", 0.1044, 0.6989, 0]], "relaxed_in": "r²SCAN+rVV10", "starting_structure": "a guess, made by putting other elements into a known structure and scaling its cell"}, "ground_state": {"method": "r²SCAN+rVV10", "program": "dft", "energy_above_hull_meV_per_atom": 74, "magnetic_order": "none"}, "notes_on_the_results": {"notes": ["The plasma frequency is 2.68 eV in the ab plane and 3.45 along c, with a root mean square of 2.96. On their own k-mesh, these sums have 0.39 states per eV and atom at the Fermi level.", "The resistivity times λ is 33.8 × 10⁻¹⁶ Ω m² in the ab plane and 21.4 along c, with a harmonic mean of 28.3."]}, "run_times": {"this_property": ["r²SCAN+rVV10 single point with band energies, 3 runs (10 atoms, 160 k-points): from 8 s (bands at 42 k-points) to 20 s (bands at 320 k-points) on 16 vCPUs (AMD EPYC), summing to 41 s.", "BoltzTraP2, band interpolation and Boltzmann transport, 2 runs (10 atoms, 6 bands): 3 s (42 irreducible k-points) and 3 s (112 irreducible k-points) on 4 vCPUs (AMD EPYC).", "Together these used 11 vCPU-minutes."]}}